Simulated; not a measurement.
{"property": "cleavage with guests", "host": "Al", "host_structure": "fcc", "plane": "(1 1 1)", "guest": "In on Al sites", "coverage": "3.63 per nm², which is 1 in 4 of the plane's own cells", "series": ["The cleavage of fcc Al on (1 1 1), with guests on Al sites, 1 in 4 cells", "The cleavage of fcc Al on (1 1 1), with In on Al sites"], "definition": "The guests lie in an ordered sheet at the cut. The work of separation is the energy to part the crystal at a cut, per unit area, and so is the sum of the two new faces' energies. The rigid one moves the two sides apart with no atom relaxed, and the traction is its slope with the opening. The relaxed work's change for each guest is the guest's energy on the new face less that in the crystal, which is the segregation energy in Rice and Wang's theory of embrittlement. A negative one weakens the crystal. The number of guests is fixed, as in a fast fracture, and every cell is neutral. The relaxed work takes them from their lowest form in the crystal to their lowest on a face, and the rigid one parts the crystal as it has relaxed around them. The rigid values are those of one cut. The cut one layer further along, or one that leaves the guests on the other half, can be weaker. Other defects of the same atoms in the crystal, such as an interstitial guest beside a vacancy, weren't searched, and may be lower. The z axis is the plane's normal, so a slab's upper face is (1 1 1).", "method": "r²SCAN in VASP 6.6.1 (a patched build), on 28 sites that are 16.1 Å thick, in a cell of 5.64 × 5.64 Å at 60°, with about 12.5 Å of vacuum once they're apart. The learned potential PET-MAD ranked the plane's cuts, of which r²SCAN's lowest was taken, and searched the clean faces for a reconstruction in this cell. It then relaxed the guest from the faces' outermost Al sites, and from each sort of Al site in the crystal, in 22 relaxations. r²SCAN relaxed the lowest forms, and every value and structure here is DFT's. In the crystal the plane's lattice and the cell's lean were held, and its height relaxed on the coarser mesh, so the traction at no opening isn't quite zero. The guest was given no moment of its own in its relaxations. Proposed forms in which a layer peels off, or a whole dense plane of a clean face slides onto other sites, were left out, since in a metastable crystal they begin another phase. The slab's middle, with 4 of its atoms, was held as in the crystal. The rest was relaxed on 48 k-points, and the energy is on 121 k-points, with Methfessel–Paxton smearing of 0.4 eV and, where its faces differ, a dipole correction. A relaxation had that only if the slab has a gap and its two vacuum levels differ by over 1 eV. The closed cell has the same points in the plane, and its cut was opened by lengthening its third vector, with fewer points along that as it opens, which can move the curve's tail by up to 3% of the work. All values are from plane waves to 600 eV and the PAW datasets Al and In_d_GW. Stresses were corrected for the basis's Pulay stress. The clean cells were run without spin. PBEsol, RPBE and r²SCAN+rVV10 repeated the key energies, and the traction at r²SCAN's peak, as single points on its structures, strained to their own lattices, but for r²SCAN+rVV10, which is on r²SCAN's. The other functionals had the starting moments of r²SCAN's magnetic states, and tried no others. Bader's charges are from critic2. Neighbours are listed out to 3.44 Å, or to 1.22 times the nearest one's distance if that is more, and gaps are those on the k-mesh. There is no spin–orbit coupling, zero-point motion or temperature.", "known_errors": "On the cases calculated so far, the main method missed its check against published measurements, most of them taken from abstracts or at second hand: against solutes' measured enthalpies of segregation to elements' surfaces, the sign was right in 63 of 69. The size was off by 85% (0.33 eV) at the median of 30, and typically 1.7 times the measured one, and the order was right in 87% of the pairs whose measurements differ by over 30%. In a few tests, a finer k-mesh, a thicker slab or single points in a second code, our DFT code, moved a guest's change in the relaxed work by about 0.01 eV, or under 1% of its cell's work. A harder search of 9 random cases moved none by over 0.01 eV. Those forms are included, but a face, or a guest on a site, may have a lower one too. The changes in the rigid work and the traction depend far more on the guest's form, and on how it lies to the cut: with N in AlN, two equally low forms give the first as 0.0 and −1.0 eV. ", "change_in_the_relaxed_work_eV_per_guest": {"r2SCAN": -0.94, "PBEsol": -0.76, "RPBE": -0.94, "r2SCAN+rVV10": -0.89}, "agreement_on_that_change": "The methods agree on the sign. They span 0.18 eV, or 20% of their mean size.", "change_in_the_relaxed_work_percent": {"r2SCAN": -28.8, "PBEsol": -22.3, "RPBE": -34.6, "r2SCAN+rVV10": -23.5}, "change_in_the_rigid_work_eV_per_guest": {"r2SCAN": -0.64, "PBEsol": -0.53, "RPBE": -0.58, "r2SCAN+rVV10": -0.61}, "change_in_the_peak_traction_percent": {"r2SCAN": -23.0, "PBEsol": -17.5, "RPBE": -22.3, "r2SCAN+rVV10": -21.5}, "agreement_on_the_traction's_change": "The methods agree on the sign. They span 5.5 percentage points, or 26% of their mean size.", "relaxed_work_of_separation_J_per_m2": {"with_guests": {"r2SCAN": 1.345, "PBEsol": 1.518, "RPBE": 0.99, "r2SCAN+rVV10": 1.686}, "clean": {"r2SCAN": 1.89, "PBEsol": 1.954, "RPBE": 1.514, "r2SCAN+rVV10": 2.2}}, "peak_traction_GPa": {"with_guests": {"r2SCAN": 10.5, "PBEsol": 10.0, "RPBE": 8.4, "r2SCAN+rVV10": 11.0}, "clean": {"r2SCAN": 13.6, "PBEsol": 12.1, "RPBE": 10.8, "r2SCAN+rVV10": 14.0}}, "cut": {"bonds_broken_in_the_cell": "12 Al–Al of 2.82 Å", "outermost_atoms": "4 Al on both faces", "gap_between_its_atomic_planes_ang": 2.3}, "perfect_crystal_r2SCAN": {"space_group": "Fm-3m (225)", "conventional_cell_to_which_the_indices_refer": {"a_ang": 3.988}, "atoms": [{"element": "Al", "neighbours_ang": "12 Al at 2.820", "bader_charge_e": 0.0}]}, "guest_in_the_crystal_r2SCAN": {"distance_from_the_cut's_middle_ang": 1.21, "neighbours_ang": "6 Al at 2.820, 6 Al at 2.930", "bader_charge_e": -0.88, "expansion_along_the_normal_on_the_coarser_mesh_ang": 0.19, "that_on_the_finer_mesh_estimated_from_its_remaining_stress_ang": 0.22, "starts_on_the_coarser_mesh": [{"start": "one of the search's", "ended": "as the one given"}], "structure": {"cell_ang": [[5.64, 0.0, 0.0], [2.82, 4.884, 0.0], [-2.82, -1.628, 16.306]], "atoms_ang": ["Al 1.410 0.814 1.180", "Al 2.816 1.626 3.531", "Al 4.230 2.442 5.834", "Al 5.638 3.255 8.135", "Al 7.050 4.070 10.419", "Al 8.437 4.871 12.722", "Al 2.797 3.269 1.254", "Al 4.230 4.075 3.531", "Al 5.638 4.885 5.841", "Al 7.050 5.700 8.135", "Al 8.456 6.515 10.446", "Al 9.870 7.353 12.722", "Al 11.280 8.141 15.141", "Al 4.230 0.788 1.254", "Al 5.644 1.626 3.531", "Al 7.050 2.440 5.841", "Al 8.462 3.255 8.135", "Al 9.870 4.066 10.446", "Al 11.303 4.871 12.722", "Al 12.690 5.699 15.141", "Al 5.663 3.269 1.254", "Al 7.050 4.070 3.558", "Al 8.462 4.885 5.841", "Al 9.870 5.699 8.142", "Al 11.284 6.515 10.446", "Al 12.690 7.327 12.797", "Al 14.100 8.141 15.141", "In 9.870 5.699 15.141"]}}, "guest_on_a_face_r2SCAN": {"face": "upper", "height_over_the_host's_outermost_atom_ang": 0.83, "neighbours_ang": "6 Al at 2.938, 3 Al at 3.504", "bader_charge_e": -0.25, "work_function_eV": {"upper_face": 4.02, "lower_face": 4.1}, "starts_on_the_coarser_mesh": [{"start": "one of the search's", "ended": "as the one given"}], "structure": {"cell_ang": [[5.64, 0.0, 0.0], [2.82, 4.884, 0.0], [0.0, 0.0, 26.3]], "atoms_ang": ["Al 1.408 0.814 6.206", "Al 2.818 1.629 8.531", "Al 4.228 2.442 10.844", "Al 5.638 3.257 13.158", "Al 7.048 4.071 15.502", "Al 8.473 4.894 17.794", "Al 2.816 3.257 6.196", "Al 4.228 4.070 8.531", "Al 5.638 4.884 10.839", "Al 7.048 5.699 13.158", "Al 8.456 6.514 15.477", "Al 9.868 7.309 17.794", "Al 11.274 8.143 20.080", "Al 4.228 0.812 6.196", "Al 5.637 1.629 8.531", "Al 7.048 2.443 10.839", "Al 8.458 3.257 13.158", "Al 9.868 4.068 15.477", "Al 11.262 4.894 17.794", "Al 12.688 5.695 20.080", "Al 5.639 3.257 6.196", "Al 7.048 4.071 8.523", "Al 8.457 4.884 10.839", "Al 9.868 5.699 13.158", "Al 11.280 6.514 15.477", "Al 12.688 7.327 17.778", "Al 14.101 8.143 20.080", "In 9.868 5.699 20.906"]}}, "clean_slab_r2SCAN": {"work_function_eV": 4.08, "largest_move_from_the_crystal's_sites_ang": 0.04}, "rigid_opening_with_guests_r2SCAN": {"columns": ["opening_ang", "energy_J_per_m2", "traction_GPa"], "rows": ["0 | 0.0 | -0.19", "0.25 | 0.126 | 8.66", "0.45 | 0.323 | 10.5", "0.65 | 0.528 | 9.88", "0.9 | 0.752 | 8.09", "1.4 | 1.074 | 4.84", "2.2 | 1.339 | 2.18", "apart | 1.521 | –"]}, "rigid_opening_clean_r2SCAN": {"columns": ["opening_ang", "energy_J_per_m2", "traction_GPa"], "rows": ["0 | 0.0 | 0.33", "0.25 | 0.172 | 11.3", "0.45 | 0.427 | 13.6", "0.65 | 0.695 | 12.9", "0.9 | 0.986 | 10.3", "1.4 | 1.387 | 5.84", "2.2 | 1.692 | 2.41", "apart | 1.893 | –"]}, "run_times": ["r²SCAN relaxation of the crystal, in VASP (1 atoms): 97 s on 16 vCPUs (AMD EPYC).", "a search of cuts and their faces on the learned potential PET-MAD (7 atoms): 77 s on 16 vCPUs (AMD EPYC).", "r²SCAN relaxation of a slab, in VASP (7 atoms): 46 s on 16 vCPUs (AMD EPYC).", "r²SCAN relaxation of a slab, from a shake, in VASP (7 atoms): 198 s on 16 vCPUs (AMD EPYC).", "a search of faces in a wider cell on the learned potential PET-MAD (28 atoms): 206 s on 16 vCPUs (AMD EPYC).", "r²SCAN relaxation of a slab, in VASP, 2 runs (28 atoms): 111 to 937 s each on 32 vCPUs (AMD EPYC).", "r²SCAN relaxation of a slab, from a shake, in VASP (28 atoms): 769 s on 32 vCPUs (AMD EPYC).", "a search of a guest's sites on the learned potential PET-MAD (28 atoms): 83 s on 16 vCPUs (AMD EPYC).", "r²SCAN single point of the closed cell, in VASP, 3 runs (28 atoms): 97 to 310 s each on 32 vCPUs (AMD EPYC, Intel Xeon).", "r²SCAN single point of a slab, in VASP, 4 runs (28 atoms): 180 to 677 s each on 32 vCPUs (AMD EPYC).", "r²SCAN single point of a partly opened cut, in VASP, 12 runs (28 atoms): 197 to 630 s each on 32 vCPUs (AMD EPYC, Intel Xeon).", "PBEsol relaxation of the crystal, in VASP (1 atoms): 20 s on 16 vCPUs (AMD EPYC).", "PBEsol single point of the closed cell, in VASP, 2 runs (28 atoms): 113 to 165 s each on 32 vCPUs (AMD EPYC, Intel Xeon).", "PBEsol single point of a slab, in VASP, 4 runs (28 atoms): 73 to 133 s each on 32 vCPUs (AMD EPYC, Intel Xeon).", "PBEsol single point of a partly opened cut, in VASP, 2 runs (28 atoms): 100 to 249 s each on 32 vCPUs (AMD EPYC).", "RPBE relaxation of the crystal, in VASP (1 atoms): 23 s on 16 vCPUs (AMD EPYC).", "RPBE single point of the closed cell, in VASP, 2 runs (28 atoms): 101 to 189 s each on 32 vCPUs (AMD EPYC).", "RPBE single point of a slab, in VASP, 4 runs (28 atoms): 60 to 173 s each on 32 vCPUs (AMD EPYC).", "RPBE single point of a partly opened cut, in VASP, 2 runs (28 atoms): 137 to 212 s each on 32 vCPUs (AMD EPYC, Intel Xeon).", "r²SCAN+rVV10 single point of the closed cell, in VASP, 2 runs (28 atoms): 144 to 329 s each on 32 vCPUs (AMD EPYC, Intel Xeon).", "r²SCAN+rVV10 single point of a slab, in VASP, 4 runs (28 atoms): 183 to 298 s each on 32 vCPUs (AMD EPYC, Intel Xeon).", "r²SCAN+rVV10 single point of a partly opened cut, in VASP, 2 runs (28 atoms): 382 to 736 s each on 32 vCPUs (AMD EPYC).", "r²SCAN relaxation of the crystal with its guest, in VASP (28 atoms): 329 s on 32 vCPUs (AMD EPYC)."]}